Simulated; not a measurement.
{"title": "Ordered monolayers of R–SiMe₂(NMe₂) (R = phenyl) on hydroxylated wurtzite ZnO(0001), with 5.6 bridging OH per nm²", "method": "Plane-wave PAW DFT in VASP 6.6.1, at 0 K with no vibrations. rev-vdW-DF2 relaxed the structures, and r²SCAN+rVV10, optB88-vdW and BEEF-vdW are single points on those. The three vdW-DFs use VASP's recommended PAW datasets at 500 eV, and r²SCAN+rVV10 harder ones at 600 eV. The single points have real-space projectors, a dipole correction and on a metal a finer mesh of k-points than the relaxations. Smearing is Gaussian, of 0.15 eV on a metal and otherwise 0.03, and energies are extrapolated to none. At each density, rigid molecules with extended chains were packed from random starts, the learned potential PET-MAD-S with D3 relaxed and varied the best of those, and DFT relaxed the lowest few. The free molecule is the lowest of up to four conformers, with its chain extended.", "known_errors": "This kind of calculation missed our marks against measured monolayers, each of which was compared at its measured density, or else at the one with the lowest energy per molecule. For 33 layers the change of work function was off by 0.5 to 0.6 eV (69 to 87%, by the functional), mostly too negative, which is about as poor as guessing one value. Only 8 of those were measured from a clean face, and there rev-vdW-DF2 was off by 0.4 eV (56%). The tilts of 22 were off by 23° (109%), mostly too large. The thicknesses of 13 were off by 18%, and the densities of 18 by 19%, both mostly too small. The energies are unchecked. A second, harder search of 55 random layers found a packing over 0.1 eV lower for 3 of them, by up to 0.3 eV (16%). It moved their changes of work function, which depend strongly on the packing, by about 0.14 eV (12%) on average, and by up to 1.6 eV. Finer k-points moved 16 layers' energies by at most 0.02 eV (0.3% on average). The layer is a perfect crystal with at most three molecules in its cell, on a flat face. So small a cell can space the heads unevenly, which overstates a layer's crowding. A real layer has disordered chains, domains and pinholes, and may rebuild the face, as thiolates do on Cu, Ag and Au by binding adatoms. The search started from the stated form of the head, with acidic protons free to move, so another form may be lower. No barrier to forming the layer, or to its falling apart, was calculated. The energies leave out the entropy that a gas loses on binding, and any solvent, so they don't by themselves say which density forms. ", "face": {"name": "hydroxylated wurtzite ZnO(0001), with 5.6 bridging OH per nm²", "made": "The slab was cut from the bulk crystal, with 4 bilayers, of which the lowest 2 are held. It has one OH for every two top Zn, at places that were sought with the learned potential PET-MAD and ranked in r²SCAN+rVV10. Its back has H on half of the O, which fills its bands. It keeps the lattice constants of r²SCAN+rVV10, and was relaxed again in each layer's own cell.", "caveat": "The slab is undoped, so the field of the crystal's spontaneous polarisation isn't screened by carriers."}, "molecule": {"formula": "C₁₀H₁₇NSi", "smiles": "CN(C)[Si](C)(C)c1ccccc1", "R": "phenyl"}, "equation": "O–H* + R–SiMe₂(NMe₂) → O–SiMe₂R* + HNMe₂", "notation": "* marks what is on the face, and a negative energy is downhill from the clean face and the gas. A tilt is from the face's normal, and the thickness runs from the clean face's highest atom to each molecule's highest, both other than H, and is averaged over the cell's molecules. The change of work function is that of the vacuum level over the face, against that under the slab. It leaves out band bending.", "layers": [{"molecules_per_nm²": 2.77, "area_per_molecule_Å²": 36.0, "molecules_in_the_cell": 2, "k_points": "3×2", "energy_of_the_equation_per_molecule_eV": {"rev-vdW-DF2": -1.01, "r²SCAN+rVV10": -1.16, "optB88-vdW": -1.28, "BEEF-vdW": -0.85}, "energy_per_area_in_rev-vdW-DF2_eV_per_nm²": -2.8, "change_of_work_function_eV": {"rev-vdW-DF2": 1.18, "r²SCAN+rVV10": 1.26, "optB88-vdW": 1.18, "BEEF-vdW": 1.22}, "tilt_of_each_tail_degrees": [42, 42], "thickness_Å": 5.3, "each_molecule's_bonds_to_the_face_Å": ["Si–O 1.66", "Si–O 1.66"], "packings_relaxed_with_the_potential": 80, "DFT's_other_packings_above_it_eV_per_molecule": [0.0, 0.02], "notes_on_the_results": {"doubts": ["One of the face's O has moved by 0.9 Å under the layer, and the values include that change of the face."]}}, {"molecules_per_nm²": 2.22, "area_per_molecule_Å²": 45.1, "molecules_in_the_cell": 2, "k_points": "2×2", "energy_of_the_equation_per_molecule_eV": {"rev-vdW-DF2": -1.13, "r²SCAN+rVV10": -1.31, "optB88-vdW": -1.38, "BEEF-vdW": -0.99}, "energy_per_area_in_rev-vdW-DF2_eV_per_nm²": -2.5, "change_of_work_function_eV": {"rev-vdW-DF2": 0.68, "r²SCAN+rVV10": 0.72, "optB88-vdW": 0.68, "BEEF-vdW": 0.7}, "tilt_of_each_tail_degrees": [57, 44], "thickness_Å": 4.8, "each_molecule's_bonds_to_the_face_Å": ["Si–O 1.65", "Si–O 1.65"], "packings_relaxed_with_the_potential": 78, "DFT's_other_packings_above_it_eV_per_molecule": [0.03, 0.05]}], "between_the_densities": {"molecules_per_nm²_with_the_lowest_energy_per_molecule": {"rev-vdW-DF2": 2.22, "r²SCAN+rVV10": 2.22, "optB88-vdW": 2.22, "BEEF-vdW": 2.22}, "one_density_is_within_0.05_eV_of_the_lowest_in_every_method": true, "energy_of_each_added_molecule_eV": {"from 2.22 to 2.77 per nm²": {"rev-vdW-DF2": -0.5, "r²SCAN+rVV10": -0.5, "optB88-vdW": -0.9, "BEEF-vdW": -0.3}}, "note": "An added molecule's energy is a small difference between two layers, which magnifies their errors several times."}, "structure_of_one_layer": {"molecules_per_nm²": 2.77, "cell_Å": [[5.587, 0.0, 0.0], [0.0, 12.903, 0.0], [0.0, 0.0, 42.0]], "atoms_Å": ["O 0.86 1.58 1.96 held", "H 0.86 1.58 1.00 held", "O 3.67 9.65 2.00 held", "Zn 1.90 9.64 2.63 held", "Zn 4.48 8.04 2.59 held", "O 1.75 9.63 4.56 held", "O 4.61 8.04 4.59 held", "Zn 0.86 1.56 5.27 held", "Zn 3.64 9.65 5.17 held", "O 0.87 1.54 7.24", "O 3.62 9.64 7.17", "Zn 1.74 9.65 7.88", "Zn 4.57 8.01 7.80", "O 1.73 9.67 9.85", "O 4.58 8.03 9.79", "Zn 0.75 1.63 10.79", "Zn 3.61 9.64 10.10", "O 6.06 9.63 12.15", "O 0.86 4.80 1.96 held", "H 0.86 4.80 1.00 held", "O 3.67 12.87 2.00 held", "Zn 1.90 12.87 2.63 held", "Zn 4.48 11.26 2.59 held", "O 1.75 12.86 4.56 held", "O 4.61 11.26 4.59 held", "Zn 0.86 4.79 5.27 held", "Zn 3.64 12.88 5.17 held", "O 0.88 4.85 7.24", "O 3.58 12.87 7.18", "Zn 1.79 12.87 8.09", "Zn 4.57 11.28 7.78", "O 1.81 12.89 10.12", "O 4.57 11.25 9.76", "Zn 0.72 4.78 10.78", "Zn 3.73 12.86 10.56", "O 5.25 12.82 11.91", "H 5.04 12.67 12.85", "O 0.86 8.03 1.96 held", "H 0.86 8.03 1.00 held", "O 3.67 3.20 2.00 held", "Zn 1.90 3.19 2.63 held", "Zn 4.48 1.58 2.59 held", "O 1.75 3.18 4.56 held", "O 4.61 1.59 4.59 held", "Zn 0.86 8.02 5.27 held", "Zn 3.64 3.20 5.17 held", "O 0.87 7.99 7.24", "O 3.62 3.19 7.17", "Zn 1.74 3.19 7.88", "Zn 4.57 1.56 7.80", "O 1.73 3.21 9.85", "O 4.58 1.58 9.80", "Zn 0.74 8.08 10.79", "Zn 3.61 3.19 10.10", "O 6.07 3.18 12.16", "O 0.86 11.25 1.96 held", "H 0.86 11.25 1.00 held", "O 3.67 6.42 2.00 held", "Zn 1.90 6.42 2.63 held", "Zn 4.48 4.81 2.59 held", "O 1.75 6.40 4.56 held", "O 4.61 4.81 4.59 held", "Zn 0.86 11.24 5.27 held", "Zn 3.64 6.43 5.17 held", "O 0.88 11.30 7.24", "O 3.58 6.42 7.18", "Zn 1.79 6.42 8.09", "Zn 4.57 4.83 7.78", "O 1.81 6.44 10.12", "O 4.57 4.79 9.76", "Zn 0.72 11.23 10.78", "Zn 3.72 6.41 10.56", "O 5.24 6.37 11.91", "H 5.03 6.21 12.85", "Si 6.95 9.70 13.55", "C 8.35 10.95 13.36", "C 7.69 8.00 13.88", "C 5.86 10.19 15.01", "C 4.95 9.26 15.55", "C 4.08 9.62 16.58", "C 4.09 10.92 17.10", "C 5.00 11.85 16.59", "C 5.87 11.48 15.56", "H 8.77 11.25 14.33", "H 9.18 10.51 12.77", "H 8.00 11.87 12.85", "H 6.96 7.22 13.65", "H 8.57 7.84 13.22", "H 8.03 7.88 14.92", "H 4.91 8.25 15.15", "H 3.37 8.88 16.98", "H 3.40 11.20 17.90", "H 5.03 12.86 17.00", "H 6.59 12.22 15.19", "Si 6.96 3.25 13.55", "C 8.36 4.49 13.36", "C 7.70 1.55 13.88", "C 5.87 3.74 15.02", "C 5.89 5.04 15.57", "C 5.02 5.40 16.60", "C 4.11 4.47 17.11", "C 4.09 3.17 16.59", "C 4.96 2.82 15.56", "H 8.79 4.80 14.33", "H 9.19 4.05 12.77", "H 8.01 5.41 12.85", "H 6.96 0.77 13.66", "H 8.57 1.38 13.23", "H 8.03 1.43 14.92", "H 6.61 5.78 15.20", "H 5.05 6.42 17.01", "H 3.42 4.76 17.91", "H 3.38 2.44 16.99", "H 4.92 1.80 15.16"]}, "run_times": ["rev-vdW-DF2 relaxation of a molecule in VASP, with the learned potential PET-MAD-S choosing the steps, 2 runs (29 atoms): 365 to 416 s each on 32 vCPUs (AMD EPYC).", "single points of a molecule in VASP, in rev-vdW-DF2, optB88-vdW, BEEF-vdW (29 atoms): 282 s on 32 vCPUs (AMD EPYC).", "single points of a molecule in VASP, in r²SCAN+rVV10 (29 atoms): 489 s on 32 vCPUs (AMD EPYC).", "rev-vdW-DF2 relaxation of a molecule in VASP, with the learned potential PET-MAD-S choosing the steps (10 atoms): 458 s on 8 vCPUs (AMD EPYC).", "single points of a molecule in VASP, in rev-vdW-DF2, optB88-vdW, BEEF-vdW (10 atoms): 708 s on 8 vCPUs (AMD EPYC).", "single points of a molecule in VASP, in r²SCAN+rVV10 (10 atoms): 599 s on 8 vCPUs (AMD EPYC).", "search over packings with the learned potential PET-MAD-S and D3, 2 runs (114 to 133 atoms): 671 to 842 s each on 32 vCPUs (Intel Xeon).", "rev-vdW-DF2 relaxation in VASP, with the learned potential PET-MAD-S choosing the steps, 14 runs (76 to 133 atoms): 492 to 2,132 s each on 32 vCPUs (AMD EPYC, Intel Xeon).", "single points in VASP, in rev-vdW-DF2, optB88-vdW, BEEF-vdW, 4 runs (76 to 133 atoms): 1,118 to 4,177 s each on 32 vCPUs (AMD EPYC, Intel Xeon).", "single points in VASP, in r²SCAN+rVV10, 4 runs (76 to 133 atoms): 2,140 to 4,440 s each on 32 vCPUs (AMD EPYC, Intel Xeon).", "single points in VASP, in rev-vdW-DF2, with spin, 2 runs (114 to 133 atoms): 1,018 to 1,642 s each on 32 vCPUs (AMD EPYC)."]}